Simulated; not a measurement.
{"material": "I-42d SiO₂(110) on I-42d CuInS₂(101)", "family": "junctions of semiconductors and insulators", "design": {"substrate": "CuInS2", "film": "SiO2 I-42d", "fit": 1}, "method": "One abrupt interface between two stoichiometric slabs in vacuum, at 0 K, with the film strained to the substrate. Indices are on the axes of each space group's standard setting. Each crystal was relaxed beforehand in r²SCAN+rVV10 in VASP. The learned potential PET-MAD ranked its faces and endings, and with D3 chose the arrangement, and but for magnetic metals and some other magnets set the film's thinning and inner displacements and each slab's far face, which DFT holds as they are. r²SCAN+rVV10 in our DFT code (PAW, 480 eV, dipole correction) relaxed up to 6 Å on each side of the interface, and the same atoms of each slab alone, for up to three pairs of endings. The values are those of the pair with the highest work of separation less the cost of its two cuts, which is the potential's less what the bare slabs gain in DFT. That pair's bare film is then compared, by its shape, with a table, made once beforehand, of the substrates that this library's calculations relaxed for the same cut of its face. Here the most like of them lies clearly above the lowest in a cell that tiles this one, of those with no more paired anions. So the film is also started from that lowest slab, strained to fit, and relaxed and run in the same way as the search's. It ends 0.91 J/m² lower, so the work of separation, the film's bare levels and the dipole are that film's. The field that carries the film's band edges to the interface in the joined cell is still fitted with the search's own film. Band edges are those of the unstrained bulk crystals in HSE06, plus any spin–orbit shift, lined up by the atoms' potentials in each slab's middle, and followed to the interface along any field there. The spin–orbit shifts of CuInS₂ are from r²SCAN in VASP.", "check_against_measurements": {"summary": "The valence offsets were compared with published measurements on 103 pairs, whatever face was measured, and the conduction offsets on 40, many of them derived from measured gaps. They were 0.91 and 0.93 eV off (root mean square). Half of the valence offsets were within 0.38 eV, but 19 missed by over 1 eV, and the worst by 3.9 eV. Sorted afterwards, those with a face that is said to be made neutral by a partly filled plane, or with a warning of a field, did no better than predicting no change, and those with a gap of over 6 eV were about 1.2 eV off. The work and the dipole are unchecked. About a fifth of the library was added after this comparison: most of its magnets, ordered alloys and semimetals, every crystal of over 24 atoms, and those with Pr, Nd or a noble gas.", "properties": {"valence offset": {"bar": "missed, with a mean error in a change of 0.92 eV, against a bar of 0.35 and 1.76 for predicting no change", "least_change_taken_as_resolved": "0.95 eV"}, "conduction offset": {"bar": "missed, with a mean error in a change of 0.70 eV, against a bar of 0.35 and 1.42 for predicting no change", "least_change_taken_as_resolved": "0.95 eV"}}}, "known_limit": "Our DFT code often warns that a k-mesh, which is shifted off Γ, lacks the crystal's symmetry. For 107 bulk crystals with that warning, the HSE06 gaps were within 0.1 eV of VASP's. Its effect on the slabs is untested.", "warnings": ["Nothing tests how far the two crystals would react in time, or whether this interface could be grown. Other faces, endings or oxygen contents can give very different values."], "caution": "Some of these results are doubtful; see the notes after them.", "substrate": {"formula": "CuInS2", "space_group": "I-42d", "lattice_lengths_A": [5.497, 5.497, 11.102], "face": "(101)", "cells_in_the_ending": 1, "outer_planes_before_relaxing": "S, In at 0.8 Å, S at 1.4 Å, In at 2.0 Å", "on_the_relaxed_bare_face": "each element's outermost atom lies at a depth of 0.0 Å for S, 1.3 Å for In and 3.1 Å for Cu", "hse06_gap_eV": 1.19, "r2scan_rvv10_gap_without_spin_orbit_coupling_eV": 0.36, "spin_orbit_coupling_included": true, "bare_ionisation_energy_eV": 5.98, "bare_electron_affinity_eV": 4.79}, "film": {"formula": "SiO2", "space_group": "I-42d", "lattice_lengths_A": [4.886, 4.886, 7.298], "face": "(110)", "cells_in_the_ending": 1, "outer_planes_before_relaxing": "O, Si at 0.5 Å, O at 1.0 Å, O at 1.7 Å", "on_the_relaxed_bare_face": "each element's outermost atom lies at a depth of 0.0 Å for O and 1.2 Å for Si", "note": "The lattice lengths are the unstrained crystal's, and the bare levels the strained film's.", "hse06_gap_eV": 7.83, "r2scan_rvv10_gap_without_spin_orbit_coupling_eV": 6.53, "spin_orbit_coupling_included": false, "bare_ionisation_energy_eV": 9.67, "bare_electron_affinity_eV": 1.84}, "fit": "4 cells of SiO₂(110) on 3 of CuInS₂(101), with [1-10] along [11-1], in 102.2 Å² and 252 atoms; the film is strained by +3.3% and −1.9% in the plane and −1.7% along its normal", "values": {"valence_offset_eV": -3.72, "conduction_offset_eV": 2.91, "work_of_separation_J_per_m2": 0.61, "shortest_distance_across_A": 2.01, "interface_dipole_eV": -0.03, "alignment": "straddling (type I), with the lower conduction edge in CuInS₂ and the higher valence edge in CuInS₂"}, "standard_errors": {}, "definitions": {"valence_offset_eV": "The film's valence edge less the substrate's.", "conduction_offset_eV": "The film's conduction edge less the substrate's.", "work_of_separation_J_per_m2": "The energy to part the interface into two relaxed slabs, with the film still strained.", "shortest_distance_across_A": "The shortest distance between an atom of the substrate and one of the film.", "interface_dipole_eV": "How far joining raises the film's levels against the substrate's, from where a common vacuum level puts them."}, "search": ["the learned potential PET-MAD, with D3's dispersion, relaxed 32 placings of 2 pairs of endings, and has a work of separation of 1.51 J/m² for this one, against its own bare slabs", "CuInS₂ ends, before relaxing and in one cell of its face, in S, In at 0.8 Å, S at 1.4 Å, In at 2.0 Å", "SiO₂ ends, before relaxing and in one cell of its face, in O, Si at 0.5 Å, O at 1.0 Å, O at 1.7 Å"], "other_endings": ["with CuInS₂ ending in Cu, S at 0.6 Å, Cu at 1.2 Å, S at 1.7 Å, the search's own cells rank 0.38 J/m² behind in the same DFT, and that pair was taken no further"], "bonding": "shortest distance across 2.01 Å (O–In, the film's atom first); contacts within 1.17 times their covalent radii and 0.7 Å of both atoms' shortest: O–In 2.9 per nm² at 2.01–2.05 Å, Si–S 2.9 per nm² at 2.12–2.26 Å", "structure": {"cell_A": [[-2.749, 6.194, 0.0], [-13.743, -6.194, 0.0], [0.0, 0.0, 57.6]], "symbols": "Cu S Cu S In S In S Cu S Cu S In S In S Cu S Cu S In S In S Cu S Cu S In S In S Cu S Cu S In S In S Cu S Cu S In S In S Cu S Cu S In S In S Cu S Cu S In S In S Cu S Cu S In S In S Cu S Cu S In S In S Cu S Cu S In S In S Cu S Cu S In S In S Cu S Cu S In S In S Cu S Cu S In S In S Cu S Cu S In S In S O Si O O Si O O Si O O Si O O Si O O Si O O Si O O Si O O Si O O Si O O Si O O Si O O Si O O Si O O Si O O Si O O Si O O Si O O Si O O Si O O Si O O Si O O Si O O Si O O Si O O Si O O Si O O Si O O Si O O Si O O Si O O Si O O Si O O Si O O Si O O Si O O Si O O Si O O Si O O Si O O Si O O Si O O Si O O Si O", "substrate_atoms": 120, "positions_from_the_learned_potential_A": [[-5.5, 0.66, 7.86], [-9.53, 2.06, 7.22], [-5.19, 3.42, 8.51], [-1.51, -0.63, 8.69], [-8.35, 1.44, 9.27], [-6.77, 3.24, 10.05], [-5.5, -1.04, 10.64], [-9.6, 0.86, 11.38], [-5.48, 2.63, 11.86], [-4.28, 4.49, 12.47], [-8.25, 0.14, 13.09], [-6.87, 1.93, 13.56], [-5.5, -2.34, 14.32], [-3.96, -0.49, 14.94], [-5.5, 1.36, 15.55], [-4.12, 3.29, 16.31], [-2.75, -1.12, 16.78], [-7.03, 0.73, 17.4], [-8.25, 2.58, 18.01], [-4.12, -1.83, 18.49], [-5.5, 0.1, 19.25], [-9.46, 1.95, 19.86], [-5.5, 3.8, 20.48], [-1.37, -0.47, 21.24], [-8.25, 1.32, 21.71], [-7.03, 3.17, 22.33], [-5.5, -1.17, 22.94], [-9.62, 0.61, 23.41], [-5.5, 2.54, 24.17], [-3.96, 4.39, 24.79], [-8.25, 0.05, 25.4], [-6.9, 1.97, 26.13], [-5.53, -2.46, 26.64], [-4.25, -0.66, 27.22], [-5.55, 1.14, 27.76], [-6.99, -3.12, 28.28], [-5.32, 4.91, 28.95], [-6.63, 0.64, 29.68], [-8.29, 2.38, 30.13], [-6.67, 4.11, 30.89], [-13.75, -5.53, 7.86], [-4.03, 2.06, 7.22], [-13.43, -2.77, 8.51], [-12.5, -0.63, 8.69], [-2.85, 1.44, 9.27], [-15.02, -2.96, 10.05], [-2.75, 5.15, 10.64], [-4.1, 0.86, 11.38], [-13.73, -3.57, 11.86], [-12.53, -1.71, 12.47], [-2.75, 0.14, 13.09], [-1.37, 1.93, 13.56], [-2.75, 3.85, 14.32], [-14.96, -0.49, 14.94], [-13.74, -4.83, 15.55], [-12.37, -2.91, 16.31], [-13.74, -1.12, 16.78], [-1.53, 0.73, 17.4], [-2.75, 2.58, 18.01], [-15.12, -1.83, 18.49], [-13.74, -6.1, 19.25], [-3.96, 1.95, 19.86], [-13.74, -2.39, 20.48], [-12.37, -0.47, 21.24], [-2.75, 1.32, 21.71], [-1.53, 3.17, 22.33], [-2.75, 5.02, 22.94], [-4.12, 0.61, 23.41], [-13.74, -3.66, 24.17], [-12.21, -1.81, 24.79], [-2.75, 0.05, 25.4], [-1.35, 1.96, 26.16], [-2.72, 3.75, 26.64], [-15.28, -0.56, 27.25], [-13.71, -4.86, 27.91], [-4.13, 2.88, 28.24], [-13.77, -1.1, 29.15], [-1.16, 0.55, 29.69], [-2.98, 2.03, 30.29], [-15.63, -1.94, 30.69], [-11.0, 0.66, 7.86], [-12.28, -4.14, 7.22], [-7.94, -2.77, 8.51], [-7.0, -0.63, 8.69], [-11.1, -4.75, 9.27], [-9.52, -2.96, 10.05], [-10.99, -1.04, 10.64], [-12.35, -5.34, 11.38], [-8.23, -3.57, 11.86], [-7.03, -1.71, 12.47], [-13.74, 0.14, 13.09], [-9.62, -4.27, 13.56], [-10.99, -2.34, 14.32], [-9.46, -0.49, 14.94], [-10.99, 1.36, 15.55], [-6.87, -2.91, 16.31], [-8.25, -1.12, 16.78], [-12.53, 0.73, 17.4], [-10.99, -3.61, 18.01], [-9.62, -1.83, 18.49], [-10.99, 0.1, 19.25], [-12.21, -4.24, 19.86], [-8.25, -2.39, 20.48], [-6.87, -0.47, 21.24], [-10.99, -4.88, 21.71], [-9.78, -3.02, 22.33], [-10.99, -1.17, 22.94], [-15.12, 0.61, 23.41], [-8.25, -3.66, 24.17], [-6.71, -1.81, 24.79], [-13.74, 0.05, 25.4], [-9.64, -4.21, 26.15], [-11.0, -2.41, 26.66], [-9.77, -0.57, 27.28], [-11.1, 1.22, 27.89], [-12.38, -3.04, 28.39], [-8.2, -1.12, 29.14], [-12.22, 0.68, 29.78], [-10.87, -3.53, 30.3], [-9.31, -1.7, 31.31], [-15.85, -0.4, 50.38], [-0.28, 0.4, 49.48], [-13.95, -4.23, 49.15], [-1.45, -0.22, 48.56], [-4.45, 4.48, 47.98], [-11.99, -3.89, 47.46], [-14.43, -3.19, 46.76], [-2.01, 3.77, 46.24], [-15.36, -0.93, 45.77], [-11.59, -4.79, 45.01], [-14.7, -0.1, 44.54], [-1.66, 0.72, 44.07], [-15.74, -0.06, 43.31], [-0.61, 0.67, 42.84], [-14.0, -4.02, 42.36], [-1.29, -0.15, 41.62], [-4.39, 4.54, 41.15], [-11.96, -3.93, 40.68], [-14.37, -3.16, 39.91], [-1.99, 3.77, 39.44], [-15.37, -0.92, 38.97], [-11.59, -4.79, 38.22], [-14.7, -0.1, 37.75], [-1.69, 0.6, 37.41], [-15.73, 0.02, 36.52], [-0.65, 0.71, 36.19], [-14.31, -3.89, 35.86], [-1.24, -0.09, 34.94], [-4.51, 4.77, 34.23], [-12.4, -4.25, 34.25], [-14.62, -2.99, 33.38], [-15.49, -1.76, 32.82], [-14.78, -0.35, 33.11], [-8.98, 2.7, 50.38], [-7.15, -2.7, 49.48], [-7.08, -1.13, 49.15], [-8.32, -3.32, 48.56], [-11.32, 1.38, 47.98], [-5.12, -0.79, 47.46], [-7.56, -0.09, 46.76], [-8.88, 0.68, 46.24], [-8.49, 2.17, 45.77], [-4.72, -1.7, 45.01], [-7.83, 3.0, 44.54], [-8.53, -2.38, 44.07], [-8.87, 3.04, 43.31], [-7.48, -2.43, 42.84], [-7.13, -0.92, 42.36], [-8.16, -3.24, 41.62], [-11.26, 1.45, 41.15], [-5.09, -0.83, 40.68], [-7.5, -0.06, 39.91], [-8.86, 0.67, 39.44], [-8.5, 2.17, 38.97], [-4.72, -1.7, 38.22], [-7.83, 3.0, 37.75], [-8.57, -2.37, 37.13], [-8.9, 3.04, 36.52], [-7.52, -2.55, 35.91], [-7.17, -1.13, 35.22], [-8.1, -3.52, 34.72], [-11.57, 1.3, 34.27], [-5.57, -0.72, 33.1], [-7.94, 0.31, 33.15], [-9.37, 0.29, 32.43], [-9.56, 1.49, 31.43], [-4.17, 1.15, 50.38], [-5.09, 1.95, 49.48], [-5.02, 3.51, 49.15], [-6.26, 1.33, 48.56], [-6.51, -0.17, 47.98], [-3.06, 3.85, 47.46], [-5.49, 4.55, 46.76], [-4.07, -0.87, 46.24], [-3.68, 0.62, 45.77], [-2.66, 2.95, 45.01], [-3.02, 1.45, 44.54], [-6.47, 2.27, 44.07], [-4.06, 1.49, 43.31], [-5.42, 2.22, 42.84], [-5.07, 3.72, 42.36], [-6.1, 1.4, 41.62], [-6.45, -0.1, 41.15], [-3.03, 3.82, 40.68], [-5.44, 4.59, 39.91], [-4.05, -0.88, 39.44], [-3.69, 0.63, 38.97], [-2.66, 2.95, 38.22], [-3.02, 1.45, 37.75], [-6.46, 2.34, 37.15], [-4.03, 1.53, 36.49], [-5.41, 2.19, 35.93], [-5.03, 3.62, 35.24], [-6.05, 1.24, 34.79], [-6.68, -0.08, 34.1], [-3.27, 4.24, 33.31], [-2.98, -0.92, 33.31], [-4.17, -0.46, 32.35], [-4.0, 0.99, 31.71], [-11.04, -1.95, 50.38], [-11.96, -1.15, 49.48], [-11.89, 0.41, 49.15], [-13.13, -1.77, 48.56], [-13.38, -3.27, 47.98], [-9.93, 0.76, 47.46], [-12.37, 1.46, 46.76], [-10.94, -3.97, 46.24], [-10.55, -2.48, 45.77], [-9.53, -0.15, 45.01], [-9.89, -1.65, 44.54], [-13.34, -0.83, 44.07], [-10.93, -1.61, 43.31], [-12.29, -0.88, 42.84], [-11.94, 0.63, 42.36], [-12.97, -1.7, 41.62], [-13.33, -3.2, 41.15], [-9.9, 0.72, 40.68], [-12.31, 1.49, 39.91], [-10.92, -3.97, 39.44], [-10.56, -2.47, 38.97], [-9.53, -0.15, 38.22], [-9.89, -1.65, 37.75], [-13.36, -0.9, 37.35], [-10.94, -1.58, 36.53], [-12.34, -0.91, 36.12], [-12.12, 0.6, 35.62], [-12.97, -1.77, 34.91], [-13.57, -3.22, 34.6], [-10.53, 0.26, 33.55], [-12.8, 1.5, 33.24], [-11.65, -4.96, 33.02], [-12.13, -4.33, 31.64]], "relaxed_positions_A": [[-5.5, 0.66, 7.86], [-9.53, 2.06, 7.22], [-5.19, 3.42, 8.51], [-1.51, -0.63, 8.69], [-8.35, 1.44, 9.27], [-6.77, 3.24, 10.05], [-5.5, -1.04, 10.64], [-9.6, 0.86, 11.38], [-5.48, 2.63, 11.86], [-4.28, 4.49, 12.47], [-8.25, 0.14, 13.09], [-6.87, 1.93, 13.56], [-5.5, -2.34, 14.32], [-3.96, -0.49, 14.94], [-5.5, 1.36, 15.55], [-4.12, 3.29, 16.31], [-2.75, -1.12, 16.78], [-7.03, 0.73, 17.4], [-8.25, 2.58, 18.01], [-4.12, -1.83, 18.49], [-5.5, 0.1, 19.25], [-9.46, 1.95, 19.86], [-5.5, 3.8, 20.48], [-1.37, -0.47, 21.24], [-8.25, 1.32, 21.71], [-7.03, 3.17, 22.33], [-5.5, -1.17, 22.94], [-9.62, 0.61, 23.41], [-5.5, 2.54, 24.17], [-3.96, 4.39, 24.79], [-8.25, 0.05, 25.4], [-6.89, 1.97, 26.14], [-5.52, -2.46, 26.63], [-4.26, -0.65, 27.23], [-5.54, 1.17, 27.79], [-6.98, -3.11, 28.28], [-5.32, 4.94, 28.96], [-6.62, 0.64, 29.72], [-8.3, 2.37, 30.13], [-6.69, 4.11, 30.9], [-13.75, -5.53, 7.86], [-4.03, 2.06, 7.22], [-13.43, -2.77, 8.51], [-12.5, -0.63, 8.69], [-2.85, 1.44, 9.27], [-15.02, -2.96, 10.05], [-2.75, 5.15, 10.64], [-4.1, 0.86, 11.38], [-13.73, -3.57, 11.86], [-12.53, -1.71, 12.47], [-2.75, 0.14, 13.09], [-1.37, 1.93, 13.56], [-2.75, 3.85, 14.32], [-14.96, -0.49, 14.94], [-13.74, -4.83, 15.55], [-12.37, -2.91, 16.31], [-13.74, -1.12, 16.78], [-1.53, 0.73, 17.4], [-2.75, 2.58, 18.01], [-15.12, -1.83, 18.49], [-13.74, -6.1, 19.25], [-3.96, 1.95, 19.86], [-13.74, -2.39, 20.48], [-12.37, -0.47, 21.24], [-2.75, 1.32, 21.71], [-1.53, 3.17, 22.33], [-2.75, 5.02, 22.94], [-4.12, 0.61, 23.41], [-13.74, -3.66, 24.17], [-12.21, -1.81, 24.79], [-2.75, 0.05, 25.4], [-1.35, 1.97, 26.17], [-2.72, 3.76, 26.64], [-15.28, -0.56, 27.26], [-13.73, -4.87, 27.92], [-4.13, 2.91, 28.26], [-13.73, -1.07, 29.13], [-1.15, 0.56, 29.74], [-2.99, 2.04, 30.29], [-15.61, -1.93, 30.7], [-11.0, 0.66, 7.86], [-12.28, -4.14, 7.22], [-7.94, -2.77, 8.51], [-7.0, -0.63, 8.69], [-11.1, -4.75, 9.27], [-9.52, -2.96, 10.05], [-10.99, -1.04, 10.64], [-12.35, -5.34, 11.38], [-8.23, -3.57, 11.86], [-7.03, -1.71, 12.47], [-13.74, 0.14, 13.09], [-9.62, -4.27, 13.56], [-10.99, -2.34, 14.32], [-9.46, -0.49, 14.94], [-10.99, 1.36, 15.55], [-6.87, -2.91, 16.31], [-8.25, -1.12, 16.78], [-12.53, 0.73, 17.4], [-10.99, -3.61, 18.01], [-9.62, -1.83, 18.49], [-10.99, 0.1, 19.25], [-12.21, -4.24, 19.86], [-8.25, -2.39, 20.48], [-6.87, -0.47, 21.24], [-10.99, -4.88, 21.71], [-9.78, -3.02, 22.33], [-10.99, -1.17, 22.94], [-15.12, 0.61, 23.41], [-8.25, -3.66, 24.17], [-6.71, -1.81, 24.79], [-13.74, 0.05, 25.4], [-9.64, -4.21, 26.16], [-11.0, -2.42, 26.65], [-9.77, -0.58, 27.29], [-11.07, 1.22, 27.88], [-12.38, -3.04, 28.39], [-8.19, -1.11, 29.14], [-12.18, 0.7, 29.81], [-10.87, -3.53, 30.29], [-9.32, -1.69, 31.34], [-15.83, -0.39, 50.38], [-0.26, 0.41, 49.49], [-13.93, -4.22, 49.15], [-1.43, -0.21, 48.56], [-4.43, 4.49, 47.99], [-11.98, -3.88, 47.46], [-14.41, -3.18, 46.76], [-1.99, 3.78, 46.24], [-15.34, -0.92, 45.77], [-11.58, -4.78, 45.02], [-14.68, -0.09, 44.54], [-1.64, 0.73, 44.07], [-15.72, -0.05, 43.31], [-0.59, 0.68, 42.84], [-13.98, -4.01, 42.37], [-1.27, -0.14, 41.62], [-4.37, 4.55, 41.15], [-11.94, -3.92, 40.68], [-14.35, -3.15, 39.92], [-1.97, 3.78, 39.45], [-15.35, -0.91, 38.97], [-11.58, -4.78, 38.23], [-14.68, -0.09, 37.75], [-1.66, 0.61, 37.43], [-15.71, 0.03, 36.53], [-0.64, 0.72, 36.19], [-14.29, -3.89, 35.87], [-1.24, -0.08, 34.95], [-4.5, 4.78, 34.23], [-12.38, -4.24, 34.25], [-14.61, -2.99, 33.39], [-15.47, -1.75, 32.81], [-14.77, -0.35, 33.16], [-8.96, 2.71, 50.38], [-7.13, -2.69, 49.49], [-7.06, -1.12, 49.15], [-8.3, -3.31, 48.56], [-11.3, 1.39, 47.99], [-5.1, -0.78, 47.46], [-7.54, -0.08, 46.76], [-8.86, 0.69, 46.24], [-8.47, 2.18, 45.77], [-4.7, -1.68, 45.02], [-7.81, 3.01, 44.54], [-8.51, -2.37, 44.07], [-8.85, 3.05, 43.31], [-7.47, -2.41, 42.84], [-7.11, -0.91, 42.37], [-8.14, -3.23, 41.62], [-11.25, 1.46, 41.15], [-5.07, -0.82, 40.68], [-7.48, -0.05, 39.92], [-8.84, 0.68, 39.45], [-8.48, 2.19, 38.97], [-4.7, -1.68, 38.23], [-7.81, 3.01, 37.75], [-8.55, -2.37, 37.15], [-8.88, 3.05, 36.53], [-7.5, -2.54, 35.91], [-7.17, -1.11, 35.24], [-8.09, -3.51, 34.75], [-11.55, 1.3, 34.29], [-5.55, -0.73, 33.14], [-7.93, 0.32, 33.18], [-9.37, 0.28, 32.45], [-9.56, 1.52, 31.48], [-4.15, 1.16, 50.38], [-5.07, 1.96, 49.49], [-5.0, 3.52, 49.15], [-6.24, 1.34, 48.56], [-6.49, -0.16, 47.99], [-3.04, 3.87, 47.46], [-5.48, 4.57, 46.76], [-4.05, -0.86, 46.24], [-3.66, 0.63, 45.77], [-2.64, 2.96, 45.02], [-3.0, 1.46, 44.54], [-6.45, 2.28, 44.07], [-4.04, 1.5, 43.31], [-5.4, 2.23, 42.84], [-5.05, 3.73, 42.37], [-6.08, 1.41, 41.62], [-6.44, -0.09, 41.15], [-3.01, 3.83, 40.68], [-5.42, 4.6, 39.92], [-4.03, -0.87, 39.45], [-3.67, 0.64, 38.97], [-2.64, 2.96, 38.23], [-3.0, 1.46, 37.75], [-6.44, 2.35, 37.17], [-4.02, 1.54, 36.5], [-5.39, 2.2, 35.93], [-5.02, 3.64, 35.26], [-6.05, 1.24, 34.81], [-6.67, -0.07, 34.11], [-3.25, 4.25, 33.34], [-2.96, -0.92, 33.32], [-4.16, -0.47, 32.35], [-4.0, 0.99, 31.74], [-11.02, -1.94, 50.38], [-11.94, -1.14, 49.49], [-11.87, 0.43, 49.15], [-13.11, -1.76, 48.56], [-13.37, -3.26, 47.99], [-9.91, 0.77, 47.46], [-12.35, 1.47, 46.76], [-10.92, -3.96, 46.24], [-10.53, -2.46, 45.77], [-9.51, -0.14, 45.02], [-9.87, -1.64, 44.54], [-13.32, -0.82, 44.07], [-10.92, -1.6, 43.31], [-12.28, -0.87, 42.84], [-11.92, 0.64, 42.37], [-12.95, -1.68, 41.62], [-13.31, -3.19, 41.15], [-9.88, 0.73, 40.68], [-12.29, 1.5, 39.92], [-10.9, -3.96, 39.45], [-10.54, -2.46, 38.97], [-9.51, -0.14, 38.23], [-9.87, -1.64, 37.75], [-13.35, -0.9, 37.36], [-10.93, -1.57, 36.54], [-12.32, -0.9, 36.12], [-12.11, 0.62, 35.65], [-12.95, -1.76, 34.93], [-13.55, -3.21, 34.59], [-10.51, 0.26, 33.6], [-12.78, 1.49, 33.26], [-11.63, -4.97, 33.03], [-12.11, -4.35, 31.64]], "largest_force_eV_per_A": 0.047}, "notes_on_the_results": {"warnings": ["The joined cell has rearranged, moving an atom of O in SiO₂ by 2.5 Å, and another search could end elsewhere.", "Alone, the slab of SiO₂ has rearranged, moving an atom of O by 2.7 Å. Its bare levels are that slab's, and the work is measured against it.", "The joined cell is the search's own, and wasn't started again from the lower bare film, so it may not be the lowest. A lower one would have a higher work, and could have another line-up and dipole.", "The comparison with measurements had each search's own bare slabs and joined cell, so it doesn't test a work that is found this way."]}, "run_times": ["structure search with the learned potential PET-MAD and D3 (252 atoms): 697 s on 16 vCPUs (Intel Xeon).", "r²SCAN+rVV10 potentials and edges of a bulk crystal in our DFT code, 2 runs (6 to 8 atoms): 5 to 6 s each on 16 vCPUs (AMD EPYC).", "HSE06 band edges of a bulk crystal in our DFT code, 2 runs (6 to 8 atoms): 8 to 9 s each on 16 vCPUs (AMD EPYC).", "r²SCAN+rVV10 relaxation of a slab in our DFT code, 5 runs (120 to 252 atoms): 152 to 4,914 s each on 16 vCPUs (AMD EPYC, Intel Xeon).", "r²SCAN+rVV10 single point of a slab in our DFT code, 5 runs (120 to 252 atoms): 68 to 584 s each on 16 vCPUs (AMD EPYC, Intel Xeon).", "r²SCAN+rVV10 relaxation of the film that starts from the table's slab in our DFT code (132 atoms): 156 s on 16 vCPUs (Intel Xeon).", "r²SCAN+rVV10 single point of the film that starts from the table's slab in our DFT code (132 atoms): 96 s on 16 vCPUs (Intel Xeon).", "HSE06 band edges of CuInS₂, at listed points and over the zone, in our DFT code (8 atoms): 14 s on 16 vCPUs (Intel Xeon).", "HSE06 band edges of SiO₂, at listed points and over the zone, in our DFT code (6 atoms): 9 s on 16 vCPUs (AMD EPYC)."]}